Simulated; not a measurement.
{"formula": "RbLiGd2S4", "space_group": "Cmcm", "property": "band gap", "method": {"name": "HSE06, without phonons or spin–orbit coupling", "program": "dft", "known_error": "In our tests on 150 semiconductors to which it gave 1 to 4 eV, HSE06 missed the measured gap by 0.3 eV on average, and was up to about 1 eV too narrow in ionic ones."}, "notes": ["HSE06's band edges were sought on its k-mesh, at points where the ground state's bands lie at or near their edges, and where its own levels pointed to a narrower gap. So a place that symmetry doesn't fix is usually taken from those bands, and is only rough.", "HSE06 with spin–orbit coupling isn't set up here for magnets.", "Coordinates of k are in the reciprocal axes of the conventional cell.", "The remaining notes are on the crystal's structure and ground state.", "r²SCAN can choose the wrong magnetic order, or give one to a crystal that really has none."], "values": {"band_gap_eV": 2.82, "gap_type": "indirect", "valence_top_at": "near k = (0, 1, 0.39)", "conduction_bottom_at": "zone-boundary point k = (0, 1, 0)", "least_direct_gap_eV": 2.87, "least_direct_gap_at": "near k = (0, 1, 0.33)", "band_gap_with_spin_orbit_eV": null}, "structure": {"cell": {"a": 4.083, "b": 13.694, "c": 14.069}, "sites": [["Rb", "4c", 0, 0.1063, 0.25], ["Li", "4c", 0, 0.8301, 0.25], ["Gd", "8f", 0, 0.366, 0.0604], ["S", "4a", 0, 0, 0], ["S", "4c", 0, 0.4185, 0.25], ["S", "8f", 0, 0.2601, 0.6062]], "relaxed_in": "r²SCAN", "starting_structure": "a guess, made by putting other elements into another crystal's structure, and relaxing or resizing it with learned potentials"}, "ground_state": {"method": "r²SCAN", "program": "dft", "energy_above_hull_meV_per_atom": 0, "band_gap_eV": 2.28, "magnetic_order": "antiferromagnetic"}, "notes_on_the_results": {"notes": ["At their nearest, the two edges' k-points lie 0.17 Å⁻¹ apart."]}, "run_times": {"this_property": ["HSE06 single point with band energies (16 atoms, 24 k-points, bands at 5 k-points, spin-polarised): 52 s on 16 vCPUs (Intel Xeon)."]}}